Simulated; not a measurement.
{"formula": "La6Mg23Te", "space_group": "Fm-3m", "property": "Bader charges", "method": {"name": "r²SCAN, with Bader's analysis of the density", "program": "our DFT code", "known_error": "In our tests on over 100 crystals, our DFT code's and VASP's mean charges of an element differed by 0.01 e in the median, and by about 0.3 e at most, in perchlorates, where our DFT code's match a calculation with all the electrons."}, "notes": ["Sites are numbered by element in the order of the structure's list, and are given only where an element's atoms differ by 0.05 e or more.", "A Bader charge is not an oxidation state: in a salt it's usually smaller, and in an alloy it also counts how the atoms share the space.", "Our own script averages the atoms' charges, and gives any maximum of the density on a bond between two like atoms of a non-metal or metalloid to those atoms.", "Electrons between the atoms, as in an electride, count as an atom's unless the density has a maximum there.", "The values leave out spin–orbit coupling."], "values": {"mean_charges_e": {"La": 1.05, "Mg": -0.21, "Te": -1.49}, "charges_of_unlike_sites_e": {"Mg1": 0.6, "Mg2": 0.22, "Mg3": -0.16, "Mg4": -0.69}, "mean_basin_volumes_Å3": {"La": 29.9, "Mg": 24.9, "Te": 40.8}}, "structure": {"cell": {"a": 14.694}, "sites": [["La", "24e", 0.2818, 0, 0], ["Mg", "4a", 0, 0, 0], ["Mg", "24d", 0, 0.25, 0.25], ["Mg", "32f", 0.124, 0.124, 0.124], ["Mg", "32f", 0.3279, 0.3279, 0.3279], ["Te", "4b", 0.5, 0.5, 0.5]], "relaxed_in": "r²SCAN", "starting_structure": "a guess, made by putting other elements into another crystal's structure, and relaxing or resizing it with learned potentials"}, "ground_state": {"method": "r²SCAN", "program": "our DFT code", "energy_above_hull_meV_per_atom": 0, "magnetic_order": "none"}, "run_times": {"this_property": ["Our DFT code, r²SCAN single point with Bader charges (30 atoms, 5×5×5 k-mesh): 23 s on 16 vCPUs (Intel Xeon)."]}}